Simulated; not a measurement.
{"formula": "Ba3Al2Sb4", "space_group": "Pnma", "property": "orbital make-up of the electronic states", "method": {"name": "r²SCAN+rVV10, with Löwdin's projections of the states", "program": "our DFT code", "known_error": "In our tests on 61 crystals, our DFT code and VASP agreed within 0.05 eV on a centre and 1 point on a share nine times in ten, but another choice of orbitals often changes a share by 10 to 60% of itself, and typically moves a centre by 0.1 eV, or by 0.3 for an early metal's d and 0.7 for a metal's p."}, "notes": ["Our DFT code projects the states on free atoms' orbitals, made orthogonal by Löwdin's method, and our own script averages over energy, so counts and shares are approximate.", "A shell's centre is the mean energy of the middle 80% of its filled states, over all its element's atoms, and its marks are the means around their 10% and 90% points. Its count includes its share of the bonds, so a formally empty shell has one too.", "Energies are from the valence-band top, and states are counted down to −17 eV. A shell may have gaps between its marks, so its centre is a mean and needn't be a level. Weight in a distant band can pull a mark far out, and the centre too.", "The shares of the highest filled and the lowest empty state are means over any states that are degenerate with them. Those within 0.3 eV can differ, since a flatter band nearby can outweigh that state.", "The rest of the states lies in shells that aren't named, such as most elements' outer s, or in no orbital, as between the atoms. Most metals' empty p shells aren't projected on, so their neighbours' counts and shares take in part of that weight.", "The empty d shell of Ba is projected on for the shares, and not for the counts.", "The d shell of Ba is wide enough to take in part of the neighbours' states, so its weight in the filled states can be too high.", "These states are calculated without spin–orbit coupling, which would split Ba 5p and Sb 5p.", "The remaining notes are on the crystal's structure and ground state.", "Without spin–orbit coupling, a narrow gap in r²SCAN+rVV10 of a compound of Sb, Te, Hg or Tl can be too wide as well as too narrow.", "With spin–orbit coupling a gap in r²SCAN+rVV10 is usually too narrow, so it needn't be nearer the real one than the gap without."], "caution": "The crystal's structure or ground state is in some doubt; see the notes after the results.", "structure": {"cell": {"a": 7.904, "b": 12.442, "c": 12.642}, "sites": [["Ba", "4c", 0.0883, 0.25, 0.2482], ["Ba", "8d", 0.0878, 0.0709, 0.864], ["Al", "8d", 0.061, 0.1284, 0.5399], ["Sb", "4c", 0.3292, 0.25, 0.4722], ["Sb", "4c", 0.4047, 0.25, 0.8153], ["Sb", "8d", 0.1663, 0.5628, 0.6128]], "relaxed_in": "r²SCAN+rVV10", "starting_structure": "a guess, made by putting other elements into another crystal's structure, and relaxing or resizing it with learned potentials"}, "values": {"filled_shells": {"Ba 5p": {"electrons_per_atom": 6.0, "centre_eV": -13.8, "lower_mark_eV": -14.0, "upper_mark_eV": -13.5}, "Al 3p": {"electrons_per_atom": 2.0, "centre_eV": null, "lower_mark_eV": null, "upper_mark_eV": -1.5}, "Sb 5s": {"electrons_per_atom": 1.6, "centre_eV": -8.71, "lower_mark_eV": -9.9, "upper_mark_eV": -5.1}, "Sb 5p": {"electrons_per_atom": 4.3, "centre_eV": -1.86, "lower_mark_eV": -4.2, "upper_mark_eV": -0.7}}, "shares_within_0.3_eV_of_the_valence_band_top_percent": {"Sb 5p": 80, "Ba 5d": 14, "Al 3p": 2, "Sb 5s": 1, "the rest": 4}, "shares_within_0.3_eV_of_the_conduction_band_bottom_percent": {"Ba 5d": 53, "Sb 5p": 10, "Al 3p": 8, "Sb 5s": 1, "the rest": 27}, "shares_of_the_highest_filled_state_percent": {"Sb 5p": 90, "Ba 5d": 3, "Al 3p": 1, "Sb 5s": 1, "the rest": 5}, "shares_of_the_lowest_empty_state_percent": {"Ba 5d": 52, "Sb 5p": 11, "Al 3p": 5, "the rest": 32}}, "ground_state": {"method": "r²SCAN+rVV10", "program": "our DFT code", "energy_above_hull_meV_per_atom": 3, "magnetic_order": "none"}, "notes_on_the_results": {"notes": ["Part of Al 3p lies far down, among the s bands, which pull its lower mark down to −9.2 eV, and can pull its centre too, which comes out at −4.36 eV, so neither is given as a value.", "The highest energy at which Ba 5p holds most of the states is −13.34 eV, and the next band begins 2.95 eV above that.", "The remaining notes are on the crystal's structure and ground state.", "The ground state's band edges weren't searched for again with spin–orbit coupling, so its gap with that may be too wide."]}, "run_times": {"this_property": ["Our DFT code, r²SCAN+rVV10 single point with density of states, 2 runs (36 atoms, 36 k-points, 175-point k-mesh for the density of states): 2.7 to 3.1 min each on 16 vCPUs (AMD EPYC).", "Of these, the runs added for the analysis of the shells (methods run: r²SCAN+rVV10) used 50 vCPU-minutes.", "Of these, the runs added for the analysis of the band edges (methods run: r²SCAN+rVV10) used 43 vCPU-minutes.", "A calculation may also rest on runs that weren't added for it."]}}